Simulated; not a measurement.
{"series": "Ordered monolayers: R = 11-hydroxyundecyl; bare monoclinic WO₃(001); 1.84 molecules per nm²", "what_changes": "the head", "about": "These values are gathered from the members' own records, and the series may have further members that aren't given here. A pair of members is compared in the methods that have both. The methods disagree on it if two put it in opposite orders, each by more than any stated margin, and it's otherwise too close to tell if one is within that margin. Signs are counted likewise. A percentage is null where the mean size is within the margin. Agreement between methods doesn't show that they're right.", "quantities": [{"quantity": "the energy of the equation, per molecule, in eV", "methods_and_checks": ["Plane-wave PAW DFT in VASP 6.6.1, at 0 K with no vibrations. rev-vdW-DF2 relaxed the structures, and r²SCAN+rVV10, optB88-vdW and BEEF-vdW are single points on those. These calculations missed our marks against measured monolayers, as their changes of work function are off by 69 to 87%, mostly too negative, and their energies are unchecked. A second, harder search of 55 random layers found a packing over 0.1 eV lower for 3 of them, by up to 0.3 eV (16%). It moved their changes of work function, which depend strongly on the packing, by about 0.14 eV (12%) on average, and by up to 1.6 eV."], "members": [{"member": "R–COOH → RCOO* + H*", "note": "Protons moved as it relaxed. In each cell the molecules have given none to the face, where by the equation they give 1. The values are of the relaxed structure.", "rev-vdW-DF2": -2.09, "r²SCAN+rVV10": -2.22, "optB88-vdW": -2.55, "BEEF-vdW": -1.6}, {"member": "R–PO(OH)₂ → RPO₃H* + H*", "note": "Protons moved as it relaxed. In each cell the molecules have given none to the face, where by the equation they give 1. The values are of the relaxed structure.", "rev-vdW-DF2": -2.83, "r²SCAN+rVV10": -2.96, "optB88-vdW": -3.31, "BEEF-vdW": -2.28}, {"member": "R–SH → RS* + H*", "note": "Protons moved as it relaxed. In each cell the molecules have given none to the face, where by the equation they give 1. The values are of the relaxed structure.", "rev-vdW-DF2": -1.72, "r²SCAN+rVV10": -1.8, "optB88-vdW": -2.16, "BEEF-vdW": -1.26}], "agreement": {"margin": 0.1, "all methods": {"on_each_member's_sign": {"agree": 3, "disagree": 0}, "on_each_pair's_order": {"agree": 3, "disagree": 0}}, "r²SCAN+rVV10 against rev-vdW-DF2": {"on_each_member's_sign": {"agree": 3, "disagree": 0}, "on_each_pair's_order": {"agree": 3, "disagree": 0}, "mean_difference": -0.113, "mean_absolute_difference_as_percent_of_the_mean_size": 5.1, "mean_absolute_difference_in_changes_between_members_as_percent_of_their_mean_size": 4.5}, "optB88-vdW against rev-vdW-DF2": {"on_each_member's_sign": {"agree": 3, "disagree": 0}, "on_each_pair's_order": {"agree": 3, "disagree": 0}, "mean_difference": -0.46, "mean_absolute_difference_as_percent_of_the_mean_size": 20.8, "mean_absolute_difference_in_changes_between_members_as_percent_of_their_mean_size": 3.6}, "BEEF-vdW against rev-vdW-DF2": {"on_each_member's_sign": {"agree": 3, "disagree": 0}, "on_each_pair's_order": {"agree": 3, "disagree": 0}, "mean_difference": 0.5, "mean_absolute_difference_as_percent_of_the_mean_size": 22.6, "mean_absolute_difference_in_changes_between_members_as_percent_of_their_mean_size": 8.1}}}, {"quantity": "the change of work function, in eV", "methods_and_checks": ["Plane-wave PAW DFT in VASP 6.6.1, at 0 K with no vibrations. rev-vdW-DF2 relaxed the structures, and r²SCAN+rVV10, optB88-vdW and BEEF-vdW are single points on those. These calculations missed our marks against measured monolayers, as their changes of work function are off by 69 to 87%, mostly too negative, and their energies are unchecked. A second, harder search of 55 random layers found a packing over 0.1 eV lower for 3 of them, by up to 0.3 eV (16%). It moved their changes of work function, which depend strongly on the packing, by about 0.14 eV (12%) on average, and by up to 1.6 eV."], "members": [{"member": "R–COOH → RCOO* + H*", "note": "Protons moved as it relaxed. In each cell the molecules have given none to the face, where by the equation they give 1. The values are of the relaxed structure.", "rev-vdW-DF2": -1.26, "r²SCAN+rVV10": -1.28, "optB88-vdW": -1.26, "BEEF-vdW": -1.25}, {"member": "R–PO(OH)₂ → RPO₃H* + H*", "note": "Protons moved as it relaxed. In each cell the molecules have given none to the face, where by the equation they give 1. The values are of the relaxed structure.", "rev-vdW-DF2": -1.23, "r²SCAN+rVV10": -1.25, "optB88-vdW": -1.24, "BEEF-vdW": -1.24}, {"member": "R–SH → RS* + H*", "note": "Protons moved as it relaxed. In each cell the molecules have given none to the face, where by the equation they give 1. The values are of the relaxed structure.", "rev-vdW-DF2": -1.59, "r²SCAN+rVV10": -1.6, "optB88-vdW": -1.59, "BEEF-vdW": -1.57}], "agreement": {"margin": 0.3, "all methods": {"on_each_member's_sign": {"agree": 3, "disagree": 0}, "on_each_pair's_order": {"agree": 2, "disagree": 0, "too_close_to_tell": 1}}, "r²SCAN+rVV10 against rev-vdW-DF2": {"on_each_member's_sign": {"agree": 3, "disagree": 0}, "on_each_pair's_order": {"agree": 2, "disagree": 0, "too_close_to_tell": 1}, "mean_difference": -0.0167, "mean_absolute_difference_as_percent_of_the_mean_size": 1.2, "mean_absolute_difference_in_changes_between_members_as_percent_of_their_mean_size": null}, "optB88-vdW against rev-vdW-DF2": {"on_each_member's_sign": {"agree": 3, "disagree": 0}, "on_each_pair's_order": {"agree": 2, "disagree": 0, "too_close_to_tell": 1}, "mean_difference": -0.00333, "mean_absolute_difference_as_percent_of_the_mean_size": 0.2, "mean_absolute_difference_in_changes_between_members_as_percent_of_their_mean_size": null}, "BEEF-vdW against rev-vdW-DF2": {"on_each_member's_sign": {"agree": 3, "disagree": 0}, "on_each_pair's_order": {"agree": 2, "disagree": 0, "too_close_to_tell": 1}, "mean_difference": 0.00667, "mean_absolute_difference_as_percent_of_the_mean_size": 1.0, "mean_absolute_difference_in_changes_between_members_as_percent_of_their_mean_size": null}}}]}